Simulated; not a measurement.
{"series": "Diffusion of the Sc interstitial along interfaces of Al3Sc (L12)", "what_changes": "the liner or cap", "about": "These values are gathered from the members' own records, and the series may have further members that aren't given here. A pair of members is compared in the methods that have both. The methods disagree on it if two put it in opposite orders, each by more than any stated margin, and it's otherwise too close to tell if one is within that margin. Signs are counted likewise. A percentage is null where the mean size is within the margin. Agreement between methods doesn't show that they're right.", "quantities": [{"quantity": "migration barrier in the easiest direction, in eV", "methods_and_checks": [{"for": ["coincidence interface of Al3Sc(111) with N-terminated TiN(111)", "coincidence interface of Al3Sc(111) with N-terminated WC-type TaN(0001)", "coincidence interface of Al3Sc(111) with N-terminated wurtzite AlN(000-1)", "coincidence interface of Al3Sc(111) with O-terminated α-quartz SiO2(0001)", "coincidence interface of Al3Sc(111) with Si-terminated 3C-SiC(111)", "coincidence interface of Al3Sc(111) with Ta-terminated WC-type TaN(0001)", "coincidence interface of Al3Sc(111) with Ti-terminated TiN(111)"], "about": "r²SCAN forms and saddles in the DFT code, from a learned potential's search, with the other methods as single points on those structures, scaled to their own lattices. They're at 0 K, with one defect in a small periodic cell. Each migration barrier counts from the lowest state in its own cell, so an interface that binds the mover can have a higher one than the crystal and still carry more. A migration barrier leaves out the cost of forming the defect. Antisites weren't sought beside a guest, while one of the host's own defects stands for any small group that was found with that atom less or more. Guests weren't tried inside the liner or cap. This sort missed its lab check, of activation energies along wires' interfaces. Differences between liners or caps were off by 0.39 eV, or 128% of their measured size. Real liners and caps are often amorphous, and ours are crystals."}, {"for": ["coincidence interface of Al3Sc(111) with hcp Co(0001)"], "about": "Each migration barrier counts from the lowest state in its own cell, so an interface that binds the mover can have a higher one than the crystal and still carry more. A migration barrier leaves out the cost of forming the defect. Antisites weren't sought beside a guest, while one of the host's own defects stands for any small group that was found with that atom less or more. Guests weren't tried inside the liner or cap. This sort missed its lab check, of activation energies along wires' interfaces. Differences between liners or caps were off by 0.39 eV, or 128% of their measured size. Real liners and caps are often amorphous, and ours are crystals."}, {"for": ["coincidence interface of Al3Sc(111) with two sheets of graphene"], "about": "r²SCAN+rVV10 forms and saddles in the DFT code, from a learned potential's search, with the other methods as single points on those structures, scaled to their own lattices. They're at 0 K, with one defect in a small periodic cell. Each migration barrier counts from the lowest state in its own cell, so an interface that binds the mover can have a higher one than the crystal and still carry more. A migration barrier leaves out the cost of forming the defect. Antisites weren't sought beside a guest, while one of the host's own defects stands for any small group that was found with that atom less or more. Guests weren't tried inside the liner or cap. This sort missed its lab check, of activation energies along wires' interfaces. Differences between liners or caps were off by 0.39 eV, or 128% of their measured size. Real liners and caps are often amorphous, and ours are crystals."}], "members": [{"member": "coincidence interface of Al3Sc(111) with N-terminated TiN(111)", "note": "At the interface its lowest form is Sc on Al and what that has displaced, which in r²SCAN is 1.70 eV under the lowest listed one with no antisite. In the perfect crystal its lowest form is Sc on Al and what that has displaced, which in r²SCAN is 0.26 eV under the lowest listed one with no antisite. For the Sc interstitial, at the interface: its lowest form has an atom on another element's site, and might come apart. For the Sc interstitial, at the interface: its route along [10-1] passes a form with an atom on another element's site, and such routes weren't sought systematically.", "r²SCAN": 2.64, "PBEsol": 2.48, "RPBE": 2.4}, {"member": "coincidence interface of Al3Sc(111) with N-terminated WC-type TaN(0001)", "note": "At the interface its lowest form is Sc on Al and what that has displaced, which in r²SCAN is 1.66 eV under the lowest listed one with no antisite. In the perfect crystal its lowest form is Sc on Al and what that has displaced, which in r²SCAN is 0.26 eV under the lowest listed one with no antisite. For the Sc interstitial, at the interface: its lowest form has an atom on another element's site, and might come apart. For the Sc interstitial, at the interface: its route along [10-1] passes a form with an atom on another element's site, and such routes weren't sought systematically. For the Sc interstitial, at the interface: it probably lies lower just beyond the searched zone, so it may not stay at the interface.", "r²SCAN": 2.75, "PBEsol": 2.62, "RPBE": 2.51}, {"member": "coincidence interface of Al3Sc(111) with N-terminated wurtzite AlN(000-1)", "note": "At the interface its lowest form is Sc on Al and what that has displaced, which in r²SCAN is 1.54 eV under the lowest listed one with no antisite. In the perfect crystal its lowest form is Sc on Al and what that has displaced, which in r²SCAN is 0.26 eV under the lowest listed one with no antisite. For the Sc interstitial, at the interface: its lowest form has an atom on another element's site, and might come apart. For the Sc interstitial, at the interface: its route along [10-1] passes a form with an atom on another element's site, and such routes weren't sought systematically. For the Sc interstitial, at the interface: its highest hop along [10-1] moves 4 atoms at once, by 9.1 Å in all, in a cell only 11.6 Å wide, so its barrier may depend on that width. Unlike atoms of the wire have changed places beside the clean interface, so some may lie on the other element's sites. Sites here are named by their atoms in the clean cell. So a guest or vacancy in such an atom's place is really on the other sublattice, and its binding includes that antisite's removal, while the other element in its place restores the crystal's order.", "r²SCAN": 2.74, "PBEsol": 2.72, "RPBE": 2.54}, {"member": "coincidence interface of Al3Sc(111) with O-terminated α-quartz SiO2(0001)", "note": "In the perfect crystal its lowest form is Sc on Al and what that has displaced, which in r²SCAN is 0.26 eV under the lowest listed one with no antisite. For the Sc interstitial, at the interface: in its lowest form the two sides have sheared by 0.4 Å, which one defect couldn't do to a wide interface, so its energy depends on the cell's coverage. For the Sc interstitial, at the interface: the host can rebuild around it into a structure that is 0.11 eV lower in r²SCAN, at the relaxations' settings. That was set aside, so its forms here are only metastable, and a route through rebuilt ones might have a lower top. For the Sc interstitial, at the interface: its route along [10-1] passes a form with an atom on another element's site, and such routes weren't sought systematically. For the Sc interstitial, at the interface: its highest hop along [10-1] moves 4 atoms at once, by 10.0 Å in all, in a cell only 10.0 Å wide, so its barrier may depend on that width.", "r²SCAN": 1.87, "PBEsol": 2.02, "RPBE": 1.44}, {"member": "coincidence interface of Al3Sc(111) with Si-terminated 3C-SiC(111)", "note": "At the interface its lowest form is Sc on Al and what that has displaced, which in r²SCAN is 0.81 eV under the lowest listed one with no antisite. In the perfect crystal its lowest form is Sc on Al and what that has displaced, which in r²SCAN is 0.26 eV under the lowest listed one with no antisite. For the Sc interstitial, at the interface: its lowest form has an atom on another element's site, and might come apart. For the Sc interstitial, at the interface: its route along [10-1] passes a form with an atom on another element's site, and such routes weren't sought systematically. For the Sc interstitial, at the interface: its highest hop along [10-1] moves 5 atoms at once, by 9.4 Å in all, in a cell only 11.6 Å wide, so its barrier may depend on that width.", "r²SCAN": 1.92, "PBEsol": 1.76, "RPBE": 1.76}, {"member": "coincidence interface of Al3Sc(111) with Ta-terminated WC-type TaN(0001)", "note": "At the interface its lowest form is Sc on Al and what that has displaced, which in r²SCAN is 0.09 eV under the lowest listed one with no antisite. In the perfect crystal its lowest form is Sc on Al and what that has displaced, which in r²SCAN is 0.26 eV under the lowest listed one with no antisite. For the Sc interstitial, at the interface: its lowest form has an atom on another element's site, and might come apart. For the Sc interstitial, at the interface: its route along [10-1] passes a form with an atom on another element's site, and such routes weren't sought systematically. For the Sc interstitial, at the interface: its highest hop along [10-1] moves 4 atoms at once, by 7.6 Å in all, in a cell only 10.0 Å wide, so its barrier may depend on that width.", "r²SCAN": 1.23, "PBEsol": 1.14, "RPBE": 1.17}, {"member": "coincidence interface of Al3Sc(111) with Ti-terminated TiN(111)", "note": "In the perfect crystal its lowest form is Sc on Al and what that has displaced, which in r²SCAN is 0.26 eV under the lowest listed one with no antisite. For the Sc interstitial, at the interface: its route along [10-1] passes a form with an atom on another element's site, and such routes weren't sought systematically. For the Sc interstitial, at the interface: its highest hop along [10-1] moves 4 atoms at once, by 8.1 Å in all, in a cell only 10.0 Å wide, so its barrier may depend on that width.", "r²SCAN": 0.92, "PBEsol": 0.86, "RPBE": 0.91}, {"member": "coincidence interface of Al3Sc(111) with hcp Co(0001)"}, {"member": "coincidence interface of Al3Sc(111) with two sheets of graphene", "note": "In the perfect crystal its lowest form is Sc on Al and what that has displaced, which in r²SCAN+rVV10 is 0.28 eV under the lowest listed one with no antisite. For the Sc interstitial, at the interface: in RPBE+D4, the point that the search took for its top along [10-1] lies under its lowest form or another point of that route, so no barrier is given, nor any value that this route might decide.", "r²SCAN+rVV10": 0.93, "rev-vdW-DF2": 0.81}]}, {"quantity": "segregation energy of the lowest state, in eV (negative where it's bound)", "methods_and_checks": [{"for": ["coincidence interface of Al3Sc(111) with N-terminated TiN(111)", "coincidence interface of Al3Sc(111) with N-terminated WC-type TaN(0001)", "coincidence interface of Al3Sc(111) with N-terminated wurtzite AlN(000-1)", "coincidence interface of Al3Sc(111) with O-terminated α-quartz SiO2(0001)", "coincidence interface of Al3Sc(111) with Si-terminated 3C-SiC(111)", "coincidence interface of Al3Sc(111) with Ta-terminated WC-type TaN(0001)", "coincidence interface of Al3Sc(111) with Ti-terminated TiN(111)"], "about": "r²SCAN forms and saddles in the DFT code, from a learned potential's search, with the other methods as single points on those structures, scaled to their own lattices. They're at 0 K, with one defect in a small periodic cell. Each migration barrier counts from the lowest state in its own cell, so an interface that binds the mover can have a higher one than the crystal and still carry more. A migration barrier leaves out the cost of forming the defect. Antisites weren't sought beside a guest, while one of the host's own defects stands for any small group that was found with that atom less or more. Guests weren't tried inside the liner or cap. This sort missed its lab check, of activation energies along wires' interfaces. Differences between liners or caps were off by 0.39 eV, or 128% of their measured size. Real liners and caps are often amorphous, and ours are crystals."}, {"for": ["coincidence interface of Al3Sc(111) with hcp Co(0001)"], "about": "Each migration barrier counts from the lowest state in its own cell, so an interface that binds the mover can have a higher one than the crystal and still carry more. A migration barrier leaves out the cost of forming the defect. Antisites weren't sought beside a guest, while one of the host's own defects stands for any small group that was found with that atom less or more. Guests weren't tried inside the liner or cap. This sort missed its lab check, of activation energies along wires' interfaces. Differences between liners or caps were off by 0.39 eV, or 128% of their measured size. Real liners and caps are often amorphous, and ours are crystals."}, {"for": ["coincidence interface of Al3Sc(111) with two sheets of graphene"], "about": "r²SCAN+rVV10 forms and saddles in the DFT code, from a learned potential's search, with the other methods as single points on those structures, scaled to their own lattices. They're at 0 K, with one defect in a small periodic cell. Each migration barrier counts from the lowest state in its own cell, so an interface that binds the mover can have a higher one than the crystal and still carry more. A migration barrier leaves out the cost of forming the defect. Antisites weren't sought beside a guest, while one of the host's own defects stands for any small group that was found with that atom less or more. Guests weren't tried inside the liner or cap. This sort missed its lab check, of activation energies along wires' interfaces. Differences between liners or caps were off by 0.39 eV, or 128% of their measured size. Real liners and caps are often amorphous, and ours are crystals."}], "members": [{"member": "coincidence interface of Al3Sc(111) with N-terminated TiN(111)", "note": "At the interface its lowest form is Sc on Al and what that has displaced, which in r²SCAN is 1.70 eV under the lowest listed one with no antisite. In the perfect crystal its lowest form is Sc on Al and what that has displaced, which in r²SCAN is 0.26 eV under the lowest listed one with no antisite. For the Sc interstitial, at the interface: its lowest form has an atom on another element's site, and might come apart. For the Sc interstitial, at the interface: its route along [10-1] passes a form with an atom on another element's site, and such routes weren't sought systematically. For the Sc interstitial, in the perfect crystal: its lowest form has an atom on another element's site, and might come apart. For the Sc interstitial, in the perfect crystal: its route in any direction passes a form with an atom on another element's site, and such routes weren't sought systematically.", "r²SCAN": -2.06, "PBEsol": -1.95, "RPBE": -1.85}, {"member": "coincidence interface of Al3Sc(111) with N-terminated WC-type TaN(0001)", "note": "At the interface its lowest form is Sc on Al and what that has displaced, which in r²SCAN is 1.66 eV under the lowest listed one with no antisite. In the perfect crystal its lowest form is Sc on Al and what that has displaced, which in r²SCAN is 0.26 eV under the lowest listed one with no antisite. For the Sc interstitial, at the interface: its lowest form has an atom on another element's site, and might come apart. For the Sc interstitial, at the interface: its route along [10-1] passes a form with an atom on another element's site, and such routes weren't sought systematically. For the Sc interstitial, at the interface: it probably lies lower just beyond the searched zone, so it may not stay at the interface. For the Sc interstitial, in the perfect crystal: its lowest form has an atom on another element's site, and might come apart. For the Sc interstitial, in the perfect crystal: its route in any direction passes a form with an atom on another element's site, and such routes weren't sought systematically.", "r²SCAN": -2.06, "PBEsol": -1.94, "RPBE": -1.88}, {"member": "coincidence interface of Al3Sc(111) with N-terminated wurtzite AlN(000-1)", "note": "At the interface its lowest form is Sc on Al and what that has displaced, which in r²SCAN is 1.54 eV under the lowest listed one with no antisite. In the perfect crystal its lowest form is Sc on Al and what that has displaced, which in r²SCAN is 0.26 eV under the lowest listed one with no antisite. For the Sc interstitial, at the interface: its lowest form has an atom on another element's site, and might come apart. For the Sc interstitial, at the interface: its route along [10-1] passes a form with an atom on another element's site, and such routes weren't sought systematically. For the Sc interstitial, at the interface: its highest hop along [10-1] moves 4 atoms at once, by 9.1 Å in all, in a cell only 11.6 Å wide, so its barrier may depend on that width. For the Sc interstitial, in the perfect crystal: its lowest form has an atom on another element's site, and might come apart. For the Sc interstitial, in the perfect crystal: its route in any direction passes a form with an atom on another element's site, and such routes weren't sought systematically. Unlike atoms of the wire have changed places beside the clean interface, so some may lie on the other element's sites. Sites here are named by their atoms in the clean cell. So a guest or vacancy in such an atom's place is really on the other sublattice, and its binding includes that antisite's removal, while the other element in its place restores the crystal's order.", "r²SCAN": -4.11, "PBEsol": -4.22, "RPBE": -3.69}, {"member": "coincidence interface of Al3Sc(111) with O-terminated α-quartz SiO2(0001)", "note": "In the perfect crystal its lowest form is Sc on Al and what that has displaced, which in r²SCAN is 0.26 eV under the lowest listed one with no antisite. For the Sc interstitial, at the interface: in its lowest form the two sides have sheared by 0.4 Å, which one defect couldn't do to a wide interface, so its energy depends on the cell's coverage. For the Sc interstitial, at the interface: the host can rebuild around it into a structure that is 0.11 eV lower in r²SCAN, at the relaxations' settings. That was set aside, so its forms here are only metastable, and a route through rebuilt ones might have a lower top. For the Sc interstitial, at the interface: its route along [10-1] passes a form with an atom on another element's site, and such routes weren't sought systematically. For the Sc interstitial, at the interface: its highest hop along [10-1] moves 4 atoms at once, by 10.0 Å in all, in a cell only 10.0 Å wide, so its barrier may depend on that width. For the Sc interstitial, in the perfect crystal: its lowest form has an atom on another element's site, and might come apart. For the Sc interstitial, in the perfect crystal: its route in any direction passes a form with an atom on another element's site, and such routes weren't sought systematically.", "r²SCAN": -4.41, "PBEsol": -4.58, "RPBE": -3.75}, {"member": "coincidence interface of Al3Sc(111) with Si-terminated 3C-SiC(111)", "note": "At the interface its lowest form is Sc on Al and what that has displaced, which in r²SCAN is 0.81 eV under the lowest listed one with no antisite. In the perfect crystal its lowest form is Sc on Al and what that has displaced, which in r²SCAN is 0.26 eV under the lowest listed one with no antisite. For the Sc interstitial, at the interface: its lowest form has an atom on another element's site, and might come apart. For the Sc interstitial, at the interface: its route along [10-1] passes a form with an atom on another element's site, and such routes weren't sought systematically. For the Sc interstitial, at the interface: its highest hop along [10-1] moves 5 atoms at once, by 9.4 Å in all, in a cell only 11.6 Å wide, so its barrier may depend on that width. For the Sc interstitial, in the perfect crystal: its lowest form has an atom on another element's site, and might come apart. For the Sc interstitial, in the perfect crystal: its route in any direction passes a form with an atom on another element's site, and such routes weren't sought systematically.", "r²SCAN": -2.45, "PBEsol": -2.36, "RPBE": -2.16}, {"member": "coincidence interface of Al3Sc(111) with Ta-terminated WC-type TaN(0001)", "note": "At the interface its lowest form is Sc on Al and what that has displaced, which in r²SCAN is 0.09 eV under the lowest listed one with no antisite. In the perfect crystal its lowest form is Sc on Al and what that has displaced, which in r²SCAN is 0.26 eV under the lowest listed one with no antisite. For the Sc interstitial, at the interface: its lowest form has an atom on another element's site, and might come apart. For the Sc interstitial, at the interface: its route along [10-1] passes a form with an atom on another element's site, and such routes weren't sought systematically. For the Sc interstitial, at the interface: its highest hop along [10-1] moves 4 atoms at once, by 7.6 Å in all, in a cell only 10.0 Å wide, so its barrier may depend on that width. For the Sc interstitial, in the perfect crystal: its lowest form has an atom on another element's site, and might come apart. For the Sc interstitial, in the perfect crystal: its route in any direction passes a form with an atom on another element's site, and such routes weren't sought systematically.", "r²SCAN": -0.6, "PBEsol": -0.54, "RPBE": -0.52}, {"member": "coincidence interface of Al3Sc(111) with Ti-terminated TiN(111)", "note": "In the perfect crystal its lowest form is Sc on Al and what that has displaced, which in r²SCAN is 0.26 eV under the lowest listed one with no antisite. For the Sc interstitial, at the interface: its route along [10-1] passes a form with an atom on another element's site, and such routes weren't sought systematically. For the Sc interstitial, at the interface: its highest hop along [10-1] moves 4 atoms at once, by 8.1 Å in all, in a cell only 10.0 Å wide, so its barrier may depend on that width. For the Sc interstitial, in the perfect crystal: its lowest form has an atom on another element's site, and might come apart. For the Sc interstitial, in the perfect crystal: its route in any direction passes a form with an atom on another element's site, and such routes weren't sought systematically.", "r²SCAN": -0.48, "PBEsol": -0.46, "RPBE": -0.48}, {"member": "coincidence interface of Al3Sc(111) with hcp Co(0001)"}, {"member": "coincidence interface of Al3Sc(111) with two sheets of graphene", "note": "In the perfect crystal its lowest form is Sc on Al and what that has displaced, which in r²SCAN+rVV10 is 0.28 eV under the lowest listed one with no antisite. For the Sc interstitial, at the interface: in RPBE+D4, the point that the search took for its top along [10-1] lies under its lowest form or another point of that route, so no barrier is given, nor any value that this route might decide. For the Sc interstitial, in the perfect crystal: its lowest form has an atom on another element's site, and might come apart. For the Sc interstitial, in the perfect crystal: its route in any direction passes a form with an atom on another element's site, and such routes weren't sought systematically.", "r²SCAN+rVV10": -4.15, "rev-vdW-DF2": -3.7, "RPBE+D4": -3.77}]}, {"quantity": "migration barrier in the easiest direction less the perfect crystal's, in eV", "methods_and_checks": [{"for": ["coincidence interface of Al3Sc(111) with N-terminated TiN(111)", "coincidence interface of Al3Sc(111) with N-terminated WC-type TaN(0001)", "coincidence interface of Al3Sc(111) with N-terminated wurtzite AlN(000-1)", "coincidence interface of Al3Sc(111) with O-terminated α-quartz SiO2(0001)", "coincidence interface of Al3Sc(111) with Si-terminated 3C-SiC(111)", "coincidence interface of Al3Sc(111) with Ta-terminated WC-type TaN(0001)", "coincidence interface of Al3Sc(111) with Ti-terminated TiN(111)"], "about": "r²SCAN forms and saddles in the DFT code, from a learned potential's search, with the other methods as single points on those structures, scaled to their own lattices. They're at 0 K, with one defect in a small periodic cell. Each migration barrier counts from the lowest state in its own cell, so an interface that binds the mover can have a higher one than the crystal and still carry more. A migration barrier leaves out the cost of forming the defect. Antisites weren't sought beside a guest, while one of the host's own defects stands for any small group that was found with that atom less or more. Guests weren't tried inside the liner or cap. This sort missed its lab check, of activation energies along wires' interfaces. Differences between liners or caps were off by 0.39 eV, or 128% of their measured size. Real liners and caps are often amorphous, and ours are crystals."}, {"for": ["coincidence interface of Al3Sc(111) with hcp Co(0001)"], "about": "Each migration barrier counts from the lowest state in its own cell, so an interface that binds the mover can have a higher one than the crystal and still carry more. A migration barrier leaves out the cost of forming the defect. Antisites weren't sought beside a guest, while one of the host's own defects stands for any small group that was found with that atom less or more. Guests weren't tried inside the liner or cap. This sort missed its lab check, of activation energies along wires' interfaces. Differences between liners or caps were off by 0.39 eV, or 128% of their measured size. Real liners and caps are often amorphous, and ours are crystals."}, {"for": ["coincidence interface of Al3Sc(111) with two sheets of graphene"], "about": "r²SCAN+rVV10 forms and saddles in the DFT code, from a learned potential's search, with the other methods as single points on those structures, scaled to their own lattices. They're at 0 K, with one defect in a small periodic cell. Each migration barrier counts from the lowest state in its own cell, so an interface that binds the mover can have a higher one than the crystal and still carry more. A migration barrier leaves out the cost of forming the defect. Antisites weren't sought beside a guest, while one of the host's own defects stands for any small group that was found with that atom less or more. Guests weren't tried inside the liner or cap. This sort missed its lab check, of activation energies along wires' interfaces. Differences between liners or caps were off by 0.39 eV, or 128% of their measured size. Real liners and caps are often amorphous, and ours are crystals."}], "members": [{"member": "coincidence interface of Al3Sc(111) with N-terminated TiN(111)", "note": "At the interface its lowest form is Sc on Al and what that has displaced, which in r²SCAN is 1.70 eV under the lowest listed one with no antisite. In the perfect crystal its lowest form is Sc on Al and what that has displaced, which in r²SCAN is 0.26 eV under the lowest listed one with no antisite. For the Sc interstitial, at the interface: its lowest form has an atom on another element's site, and might come apart. For the Sc interstitial, at the interface: its route along [10-1] passes a form with an atom on another element's site, and such routes weren't sought systematically. For the Sc interstitial, in the perfect crystal: its lowest form has an atom on another element's site, and might come apart. For the Sc interstitial, in the perfect crystal: its route in any direction passes a form with an atom on another element's site, and such routes weren't sought systematically.", "r²SCAN": 1.84, "PBEsol": 1.67, "RPBE": 1.61}, {"member": "coincidence interface of Al3Sc(111) with N-terminated WC-type TaN(0001)", "note": "At the interface its lowest form is Sc on Al and what that has displaced, which in r²SCAN is 1.66 eV under the lowest listed one with no antisite. In the perfect crystal its lowest form is Sc on Al and what that has displaced, which in r²SCAN is 0.26 eV under the lowest listed one with no antisite. For the Sc interstitial, at the interface: its lowest form has an atom on another element's site, and might come apart. For the Sc interstitial, at the interface: its route along [10-1] passes a form with an atom on another element's site, and such routes weren't sought systematically. For the Sc interstitial, at the interface: it probably lies lower just beyond the searched zone, so it may not stay at the interface. For the Sc interstitial, in the perfect crystal: its lowest form has an atom on another element's site, and might come apart. For the Sc interstitial, in the perfect crystal: its route in any direction passes a form with an atom on another element's site, and such routes weren't sought systematically.", "r²SCAN": 1.95, "PBEsol": 1.8, "RPBE": 1.73}, {"member": "coincidence interface of Al3Sc(111) with N-terminated wurtzite AlN(000-1)", "note": "At the interface its lowest form is Sc on Al and what that has displaced, which in r²SCAN is 1.54 eV under the lowest listed one with no antisite. In the perfect crystal its lowest form is Sc on Al and what that has displaced, which in r²SCAN is 0.26 eV under the lowest listed one with no antisite. For the Sc interstitial, at the interface: its lowest form has an atom on another element's site, and might come apart. For the Sc interstitial, at the interface: its route along [10-1] passes a form with an atom on another element's site, and such routes weren't sought systematically. For the Sc interstitial, at the interface: its highest hop along [10-1] moves 4 atoms at once, by 9.1 Å in all, in a cell only 11.6 Å wide, so its barrier may depend on that width. For the Sc interstitial, in the perfect crystal: its lowest form has an atom on another element's site, and might come apart. For the Sc interstitial, in the perfect crystal: its route in any direction passes a form with an atom on another element's site, and such routes weren't sought systematically. Unlike atoms of the wire have changed places beside the clean interface, so some may lie on the other element's sites. Sites here are named by their atoms in the clean cell. So a guest or vacancy in such an atom's place is really on the other sublattice, and its binding includes that antisite's removal, while the other element in its place restores the crystal's order.", "r²SCAN": 1.94, "PBEsol": 1.9, "RPBE": 1.75}, {"member": "coincidence interface of Al3Sc(111) with O-terminated α-quartz SiO2(0001)", "note": "In the perfect crystal its lowest form is Sc on Al and what that has displaced, which in r²SCAN is 0.26 eV under the lowest listed one with no antisite. For the Sc interstitial, at the interface: in its lowest form the two sides have sheared by 0.4 Å, which one defect couldn't do to a wide interface, so its energy depends on the cell's coverage. For the Sc interstitial, at the interface: the host can rebuild around it into a structure that is 0.11 eV lower in r²SCAN, at the relaxations' settings. That was set aside, so its forms here are only metastable, and a route through rebuilt ones might have a lower top. For the Sc interstitial, at the interface: its route along [10-1] passes a form with an atom on another element's site, and such routes weren't sought systematically. For the Sc interstitial, at the interface: its highest hop along [10-1] moves 4 atoms at once, by 10.0 Å in all, in a cell only 10.0 Å wide, so its barrier may depend on that width. For the Sc interstitial, in the perfect crystal: its lowest form has an atom on another element's site, and might come apart. For the Sc interstitial, in the perfect crystal: its route in any direction passes a form with an atom on another element's site, and such routes weren't sought systematically.", "r²SCAN": 1.08, "PBEsol": 1.21, "RPBE": 0.65}, {"member": "coincidence interface of Al3Sc(111) with Si-terminated 3C-SiC(111)", "note": "At the interface its lowest form is Sc on Al and what that has displaced, which in r²SCAN is 0.81 eV under the lowest listed one with no antisite. In the perfect crystal its lowest form is Sc on Al and what that has displaced, which in r²SCAN is 0.26 eV under the lowest listed one with no antisite. For the Sc interstitial, at the interface: its lowest form has an atom on another element's site, and might come apart. For the Sc interstitial, at the interface: its route along [10-1] passes a form with an atom on another element's site, and such routes weren't sought systematically. For the Sc interstitial, at the interface: its highest hop along [10-1] moves 5 atoms at once, by 9.4 Å in all, in a cell only 11.6 Å wide, so its barrier may depend on that width. For the Sc interstitial, in the perfect crystal: its lowest form has an atom on another element's site, and might come apart. For the Sc interstitial, in the perfect crystal: its route in any direction passes a form with an atom on another element's site, and such routes weren't sought systematically.", "r²SCAN": 1.12, "PBEsol": 0.94, "RPBE": 0.98}, {"member": "coincidence interface of Al3Sc(111) with Ta-terminated WC-type TaN(0001)", "note": "At the interface its lowest form is Sc on Al and what that has displaced, which in r²SCAN is 0.09 eV under the lowest listed one with no antisite. In the perfect crystal its lowest form is Sc on Al and what that has displaced, which in r²SCAN is 0.26 eV under the lowest listed one with no antisite. For the Sc interstitial, at the interface: its lowest form has an atom on another element's site, and might come apart. For the Sc interstitial, at the interface: its route along [10-1] passes a form with an atom on another element's site, and such routes weren't sought systematically. For the Sc interstitial, at the interface: its highest hop along [10-1] moves 4 atoms at once, by 7.6 Å in all, in a cell only 10.0 Å wide, so its barrier may depend on that width. For the Sc interstitial, in the perfect crystal: its lowest form has an atom on another element's site, and might come apart. For the Sc interstitial, in the perfect crystal: its route in any direction passes a form with an atom on another element's site, and such routes weren't sought systematically.", "r²SCAN": 0.43, "PBEsol": 0.32, "RPBE": 0.38}, {"member": "coincidence interface of Al3Sc(111) with Ti-terminated TiN(111)", "note": "In the perfect crystal its lowest form is Sc on Al and what that has displaced, which in r²SCAN is 0.26 eV under the lowest listed one with no antisite. For the Sc interstitial, at the interface: its route along [10-1] passes a form with an atom on another element's site, and such routes weren't sought systematically. For the Sc interstitial, at the interface: its highest hop along [10-1] moves 4 atoms at once, by 8.1 Å in all, in a cell only 10.0 Å wide, so its barrier may depend on that width. For the Sc interstitial, in the perfect crystal: its lowest form has an atom on another element's site, and might come apart. For the Sc interstitial, in the perfect crystal: its route in any direction passes a form with an atom on another element's site, and such routes weren't sought systematically.", "r²SCAN": 0.12, "PBEsol": 0.04, "RPBE": 0.12}, {"member": "coincidence interface of Al3Sc(111) with hcp Co(0001)"}, {"member": "coincidence interface of Al3Sc(111) with two sheets of graphene", "note": "In the perfect crystal its lowest form is Sc on Al and what that has displaced, which in r²SCAN+rVV10 is 0.28 eV under the lowest listed one with no antisite. For the Sc interstitial, at the interface: in RPBE+D4, the point that the search took for its top along [10-1] lies under its lowest form or another point of that route, so no barrier is given, nor any value that this route might decide. For the Sc interstitial, in the perfect crystal: its lowest form has an atom on another element's site, and might come apart. For the Sc interstitial, in the perfect crystal: its route in any direction passes a form with an atom on another element's site, and such routes weren't sought systematically.", "r²SCAN+rVV10": 0.12, "rev-vdW-DF2": 0.01}]}, {"quantity": "activation energy of that mover's dilute flux in the easiest direction less the perfect crystal's, in eV (with the segregation energy counted)", "methods_and_checks": [{"for": ["coincidence interface of Al3Sc(111) with N-terminated TiN(111)", "coincidence interface of Al3Sc(111) with N-terminated WC-type TaN(0001)", "coincidence interface of Al3Sc(111) with N-terminated wurtzite AlN(000-1)", "coincidence interface of Al3Sc(111) with O-terminated α-quartz SiO2(0001)", "coincidence interface of Al3Sc(111) with Si-terminated 3C-SiC(111)", "coincidence interface of Al3Sc(111) with Ta-terminated WC-type TaN(0001)", "coincidence interface of Al3Sc(111) with Ti-terminated TiN(111)"], "about": "r²SCAN forms and saddles in the DFT code, from a learned potential's search, with the other methods as single points on those structures, scaled to their own lattices. They're at 0 K, with one defect in a small periodic cell. Each migration barrier counts from the lowest state in its own cell, so an interface that binds the mover can have a higher one than the crystal and still carry more. A migration barrier leaves out the cost of forming the defect. Antisites weren't sought beside a guest, while one of the host's own defects stands for any small group that was found with that atom less or more. Guests weren't tried inside the liner or cap. This sort missed its lab check, of activation energies along wires' interfaces. Differences between liners or caps were off by 0.39 eV, or 128% of their measured size. Real liners and caps are often amorphous, and ours are crystals."}, {"for": ["coincidence interface of Al3Sc(111) with hcp Co(0001)"], "about": "Each migration barrier counts from the lowest state in its own cell, so an interface that binds the mover can have a higher one than the crystal and still carry more. A migration barrier leaves out the cost of forming the defect. Antisites weren't sought beside a guest, while one of the host's own defects stands for any small group that was found with that atom less or more. Guests weren't tried inside the liner or cap. This sort missed its lab check, of activation energies along wires' interfaces. Differences between liners or caps were off by 0.39 eV, or 128% of their measured size. Real liners and caps are often amorphous, and ours are crystals."}, {"for": ["coincidence interface of Al3Sc(111) with two sheets of graphene"], "about": "r²SCAN+rVV10 forms and saddles in the DFT code, from a learned potential's search, with the other methods as single points on those structures, scaled to their own lattices. They're at 0 K, with one defect in a small periodic cell. Each migration barrier counts from the lowest state in its own cell, so an interface that binds the mover can have a higher one than the crystal and still carry more. A migration barrier leaves out the cost of forming the defect. Antisites weren't sought beside a guest, while one of the host's own defects stands for any small group that was found with that atom less or more. Guests weren't tried inside the liner or cap. This sort missed its lab check, of activation energies along wires' interfaces. Differences between liners or caps were off by 0.39 eV, or 128% of their measured size. Real liners and caps are often amorphous, and ours are crystals."}], "members": [{"member": "coincidence interface of Al3Sc(111) with N-terminated TiN(111)", "note": "At the interface its lowest form is Sc on Al and what that has displaced, which in r²SCAN is 1.70 eV under the lowest listed one with no antisite. In the perfect crystal its lowest form is Sc on Al and what that has displaced, which in r²SCAN is 0.26 eV under the lowest listed one with no antisite. For the Sc interstitial, at the interface: its lowest form has an atom on another element's site, and might come apart. For the Sc interstitial, at the interface: its route along [10-1] passes a form with an atom on another element's site, and such routes weren't sought systematically. For the Sc interstitial, in the perfect crystal: its lowest form has an atom on another element's site, and might come apart. For the Sc interstitial, in the perfect crystal: its route in any direction passes a form with an atom on another element's site, and such routes weren't sought systematically.", "r²SCAN": -0.22, "PBEsol": -0.28, "RPBE": -0.24}, {"member": "coincidence interface of Al3Sc(111) with N-terminated WC-type TaN(0001)", "note": "At the interface its lowest form is Sc on Al and what that has displaced, which in r²SCAN is 1.66 eV under the lowest listed one with no antisite. In the perfect crystal its lowest form is Sc on Al and what that has displaced, which in r²SCAN is 0.26 eV under the lowest listed one with no antisite. For the Sc interstitial, at the interface: its lowest form has an atom on another element's site, and might come apart. For the Sc interstitial, at the interface: its route along [10-1] passes a form with an atom on another element's site, and such routes weren't sought systematically. For the Sc interstitial, at the interface: it probably lies lower just beyond the searched zone, so it may not stay at the interface. For the Sc interstitial, in the perfect crystal: its lowest form has an atom on another element's site, and might come apart. For the Sc interstitial, in the perfect crystal: its route in any direction passes a form with an atom on another element's site, and such routes weren't sought systematically.", "r²SCAN": -0.1, "PBEsol": -0.14, "RPBE": -0.15}, {"member": "coincidence interface of Al3Sc(111) with N-terminated wurtzite AlN(000-1)", "note": "At the interface its lowest form is Sc on Al and what that has displaced, which in r²SCAN is 1.54 eV under the lowest listed one with no antisite. In the perfect crystal its lowest form is Sc on Al and what that has displaced, which in r²SCAN is 0.26 eV under the lowest listed one with no antisite. For the Sc interstitial, at the interface: its lowest form has an atom on another element's site, and might come apart. For the Sc interstitial, at the interface: its route along [10-1] passes a form with an atom on another element's site, and such routes weren't sought systematically. For the Sc interstitial, at the interface: its highest hop along [10-1] moves 4 atoms at once, by 9.1 Å in all, in a cell only 11.6 Å wide, so its barrier may depend on that width. For the Sc interstitial, in the perfect crystal: its lowest form has an atom on another element's site, and might come apart. For the Sc interstitial, in the perfect crystal: its route in any direction passes a form with an atom on another element's site, and such routes weren't sought systematically. Unlike atoms of the wire have changed places beside the clean interface, so some may lie on the other element's sites. Sites here are named by their atoms in the clean cell. So a guest or vacancy in such an atom's place is really on the other sublattice, and its binding includes that antisite's removal, while the other element in its place restores the crystal's order.", "r²SCAN": -2.17, "PBEsol": -2.32, "RPBE": -1.93}, {"member": "coincidence interface of Al3Sc(111) with O-terminated α-quartz SiO2(0001)", "note": "In the perfect crystal its lowest form is Sc on Al and what that has displaced, which in r²SCAN is 0.26 eV under the lowest listed one with no antisite. For the Sc interstitial, at the interface: in its lowest form the two sides have sheared by 0.4 Å, which one defect couldn't do to a wide interface, so its energy depends on the cell's coverage. For the Sc interstitial, at the interface: the host can rebuild around it into a structure that is 0.11 eV lower in r²SCAN, at the relaxations' settings. That was set aside, so its forms here are only metastable, and a route through rebuilt ones might have a lower top. For the Sc interstitial, at the interface: its route along [10-1] passes a form with an atom on another element's site, and such routes weren't sought systematically. For the Sc interstitial, at the interface: its highest hop along [10-1] moves 4 atoms at once, by 10.0 Å in all, in a cell only 10.0 Å wide, so its barrier may depend on that width. For the Sc interstitial, in the perfect crystal: its lowest form has an atom on another element's site, and might come apart. For the Sc interstitial, in the perfect crystal: its route in any direction passes a form with an atom on another element's site, and such routes weren't sought systematically.", "r²SCAN": -3.33, "PBEsol": -3.37, "RPBE": -3.1}, {"member": "coincidence interface of Al3Sc(111) with Si-terminated 3C-SiC(111)", "note": "At the interface its lowest form is Sc on Al and what that has displaced, which in r²SCAN is 0.81 eV under the lowest listed one with no antisite. In the perfect crystal its lowest form is Sc on Al and what that has displaced, which in r²SCAN is 0.26 eV under the lowest listed one with no antisite. For the Sc interstitial, at the interface: its lowest form has an atom on another element's site, and might come apart. For the Sc interstitial, at the interface: its route along [10-1] passes a form with an atom on another element's site, and such routes weren't sought systematically. For the Sc interstitial, at the interface: its highest hop along [10-1] moves 5 atoms at once, by 9.4 Å in all, in a cell only 11.6 Å wide, so its barrier may depend on that width. For the Sc interstitial, in the perfect crystal: its lowest form has an atom on another element's site, and might come apart. For the Sc interstitial, in the perfect crystal: its route in any direction passes a form with an atom on another element's site, and such routes weren't sought systematically.", "r²SCAN": -1.32, "PBEsol": -1.41, "RPBE": -1.18}, {"member": "coincidence interface of Al3Sc(111) with Ta-terminated WC-type TaN(0001)", "note": "At the interface its lowest form is Sc on Al and what that has displaced, which in r²SCAN is 0.09 eV under the lowest listed one with no antisite. In the perfect crystal its lowest form is Sc on Al and what that has displaced, which in r²SCAN is 0.26 eV under the lowest listed one with no antisite. For the Sc interstitial, at the interface: its lowest form has an atom on another element's site, and might come apart. For the Sc interstitial, at the interface: its route along [10-1] passes a form with an atom on another element's site, and such routes weren't sought systematically. For the Sc interstitial, at the interface: its highest hop along [10-1] moves 4 atoms at once, by 7.6 Å in all, in a cell only 10.0 Å wide, so its barrier may depend on that width. For the Sc interstitial, in the perfect crystal: its lowest form has an atom on another element's site, and might come apart. For the Sc interstitial, in the perfect crystal: its route in any direction passes a form with an atom on another element's site, and such routes weren't sought systematically.", "r²SCAN": -0.17, "PBEsol": -0.22, "RPBE": -0.14}, {"member": "coincidence interface of Al3Sc(111) with Ti-terminated TiN(111)", "note": "In the perfect crystal its lowest form is Sc on Al and what that has displaced, which in r²SCAN is 0.26 eV under the lowest listed one with no antisite. For the Sc interstitial, at the interface: its route along [10-1] passes a form with an atom on another element's site, and such routes weren't sought systematically. For the Sc interstitial, at the interface: its highest hop along [10-1] moves 4 atoms at once, by 8.1 Å in all, in a cell only 10.0 Å wide, so its barrier may depend on that width. For the Sc interstitial, in the perfect crystal: its lowest form has an atom on another element's site, and might come apart. For the Sc interstitial, in the perfect crystal: its route in any direction passes a form with an atom on another element's site, and such routes weren't sought systematically.", "r²SCAN": -0.35, "PBEsol": -0.42, "RPBE": -0.36}, {"member": "coincidence interface of Al3Sc(111) with hcp Co(0001)"}, {"member": "coincidence interface of Al3Sc(111) with two sheets of graphene", "note": "In the perfect crystal its lowest form is Sc on Al and what that has displaced, which in r²SCAN+rVV10 is 0.28 eV under the lowest listed one with no antisite. For the Sc interstitial, at the interface: in RPBE+D4, the point that the search took for its top along [10-1] lies under its lowest form or another point of that route, so no barrier is given, nor any value that this route might decide. For the Sc interstitial, in the perfect crystal: its lowest form has an atom on another element's site, and might come apart. For the Sc interstitial, in the perfect crystal: its route in any direction passes a form with an atom on another element's site, and such routes weren't sought systematically.", "r²SCAN+rVV10": -4.02, "rev-vdW-DF2": -3.69}]}]}